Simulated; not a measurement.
{"formula": "Ba3Sr2Ti5O15", "space_group": "C2/m", "property": "relaxed structure and ground state", "method": {"name": "BEEF-vdW", "program": "VASP 6.6.1", "in_general": "The crystal is relaxed with density functional theory in VASP, a plane-wave PAW code, using BEEF-vdW, a nonlocal van der Waals functional that was trained on molecules, solids and surfaces, with spin. DFT starts from a learned potential's guess (PET-MAD or PET-OMat) where that lies near the starting structure, and from the starting structure too where the guess goes far. A few collinear magnetic orders are tried wherever a moment survives, and the relaxation keeps the starting symmetry unless such an order lowers it. All this is at 0 K, for perfectly ordered crystals, without zero-point energy, spin–orbit coupling or a Hubbard U. VASP gives the energies, forces and stresses, and our own optimiser moves the atoms and the cell, with the stress corrected for the finite cutoff.", "caveats": ["The real crystal has Ba and Sr at random. This is an ordered model of it, in a supercell of five formula units, which isn't cubic."]}, "structure": {"cell": {"a": 16.959, "b": 5.659, "c": 6.931, "beta": 105.79}, "sites": [["Ba", "2a", 0, 0, 0], ["Ba", "4i", 0.4003, 0, 0.6016], ["Sr", "4i", 0.1995, 0, 0.8006], ["Ti", "2c", 0, 0, 0.5], ["Ti", "4i", 0.2011, 0, 0.3003], ["Ti", "4i", 0.3977, 0, 0.0991], ["O", "2b", 0, 0.5, 0], ["O", "4f", 0.25, 0.25, 0.5], ["O", "4i", 0.1007, 0, 0.3991], ["O", "4i", 0.2994, 0, 0.1992], ["O", "8j", 0.0522, 0.2474, 0.7], ["O", "8j", 0.1531, 0.2506, 0.097]], "relaxed_in": "BEEF-vdW", "starting_structure": "a guess, made by putting Sr on some of the Ba sites of a supercell of BaTiO3", "before_relaxation": {"space_group": "C2/m", "cell": {"a": 16.793, "b": 5.598, "c": 6.856, "beta": 105.79}, "sites": [["Ba", "2a", 0, 0, 0], ["Ba", "4i", 0.4, 0, 0.6], ["Sr", "4i", 0.2, 0, 0.8], ["Ti", "2c", 0, 0, 0.5], ["Ti", "4i", 0.2, 0, 0.3], ["Ti", "4i", 0.4, 0, 0.1], ["O", "2b", 0, 0.5, 0], ["O", "4f", 0.25, 0.25, 0.5], ["O", "4i", 0.1, 0, 0.4], ["O", "4i", 0.3, 0, 0.2], ["O", "8j", 0.05, 0.25, 0.7], ["O", "8j", 0.15, 0.25, 0.1]]}}, "values": {"volume_Å3_per_atom": 12.8, "density_g_per_cm3": 5.53, "formation_energy_eV_per_atom": -3.154, "band_gap_eV": 1.8, "least_direct_gap_eV": 1.91, "magnetic_order": "none"}, "notes_on_the_results": {"notes": ["Relaxed Ba₃Sr₂Ti₅O₁₅: space group C2/m, 25 atoms in the primitive cell, 12.80 Å³ per atom, 5.53 g/cm³", "Neighbours: Ba1 and Ba2 have 12 O at 2.82 to 2.87 Å [BaO₁₂ cuboctahedron]. Sr has 12 O at 2.78 to 2.84 Å [SrO₁₂ cuboctahedron]. Ti1, Ti2 and Ti3 have 6 O at 1.97 to 2.03 Å [TiO₆ octahedron]. O1 has 2 Ti at 2.03 Å (180° apart) and 4 Ba (2 at 2.82 and 2 at 2.83 Å). O2 and O6 have 2 Ti at 1.99 to 2.01 Å (178 to 180° apart), 2 Ba at 2.83 to 2.87 Å and 2 Sr at 2.78 to 2.84 Å. O3 and O5 have 2 Ti at 2.00 to 2.01 Å (179 to 180° apart), 3 Ba at 2.82 to 2.86 Å and 1 Sr at 2.78 to 2.83 Å. O4 has 2 Ti at 1.97 and 1.98 Å (180° apart), 3 Sr (1 at 2.82 and 2 at 2.83 Å) and 1 Ba at 2.85 Å. The shortest Sr–Ti distance is 3.43 Å, Ba–Ti 3.45 Å, Ti–Ti 3.95 Å, Ba–Sr 3.99 Å, Ba–Ba 3.99 Å and Sr–Sr 4.00 Å.", "Formation energy: −3.154 eV per atom, from bcc Ba (space group Im-3m), fcc Sr (space group Fm-3m), hcp Ti (space group P6_3/mmc) and O₂ molecules.", "Magnetism: no moments survive from a start with parallel spins.", "Band gap (BEEF-vdW): 1.80 eV, indirect, from the zone-boundary point k = (1, 0, −0.5) to Γ. The least direct gap is 1.91 eV, at a point near k = (0.1, 0.06, 0.11). Here k is in the reciprocal axes of the conventional cell."]}, "run_times": {"this_calculation": ["The learned potential PET-MAD, first guess at the structure, which DFT may not use (25 atoms): 16 s on 4 vCPUs (AMD EPYC).", "VASP, BEEF-vdW single point, 2 runs (25 atoms): 5.1 min (72 k-points) and 5.9 min (16 k-points, spin-polarised, light settings) on 32 vCPUs (AMD EPYC).", "The learned potential PET-OMat, finite-difference Hessian to precondition DFT's relaxation (25 atoms): 10 s on 4 vCPUs (Intel Xeon).", "VASP, BEEF-vdW relaxation (25 atoms, 16 k-points, 3 steps): 4.2 min on 32 vCPUs (AMD EPYC).", "VASP, BEEF-vdW single point with band energies (25 atoms, 36 k-points, bands at 211 k-points): 30 min on 32 vCPUs (AMD EPYC).", "Together these used 24 vCPU-hours."]}}